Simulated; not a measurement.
{"formula": "FrClO4", "space_group": "P4_2/nmc", "property": "effective masses", "method": {"name": "r²SCAN without spin–orbit coupling or phonons, as the bare bands' conductivity masses, averaged over each edge's carriers at 300 K", "program": "The DFT code and BoltzTraP2 26.3.1"}, "notes": ["A carrier's mass is the harmonic mean over directions.", "The distance to the next band is the least at one k-point, among the states within 0.1 eV of the edge.", "The remaining notes are on the crystal's structure and ground state.", "Nearly all the compounds of Fr from which the hull is built are copies of like elements' compounds, so a missing competing phase is likelier than usual.", "The gap in r²SCAN is typically 20 to 30% too narrow, by our tests."], "caution": "Some of these results are doubtful; see the notes after them.", "values": {"electron_mass_mₑ": 0.51, "electron_masses_by_direction_mₑ": {"in the ab plane": 0.51, "along c": 0.53}, "electron_density_of_states_mass_mₑ": 0.51, "effective_density_of_conduction_states_at_300_K_per_cm3": 9.1e+18, "conduction_bottom_at": "Γ", "distance_to_the_next_conduction_band_eV": 1.45, "hole_mass_mₑ": 12, "hole_masses_by_direction_mₑ": {"in the ab plane": 10, "along c": 18}, "hole_density_of_states_mass_mₑ": 23, "effective_density_of_valence_states_at_300_K_per_cm3": 2.8e+21, "valence_top_at": "R", "distance_to_the_next_valence_band_eV": 0.0}, "structure": {"origin_choice": 2, "cell": {"a": 5.674, "c": 7.972}, "sites": [["Fr", "2a", 0.75, 0.25, 0.75], ["Cl", "2b", 0.75, 0.25, 0.25], ["O", "8g", 0.25, 0.5411, 0.645]], "relaxed_in": "r²SCAN", "starting_structure": "a guess, made by putting other elements into another crystal's structure, with its cell estimated from like compounds, by learned potentials and a fit to DFT's volumes"}, "ground_state": {"method": "r²SCAN", "program": "dft", "energy_above_hull_meV_per_atom": 21, "magnetic_order": "none"}, "notes_on_the_results": {"notes": ["The valence band comes within 0.02 eV of its top at Γ too.", "Two bands meet at the valence top, to within 5 meV."], "on_the_method": {"known_error": "We have no test on bands as narrow as its holes', whose masses depend strongly on the functional, and whose real carriers often hop as small polarons, while in our tests the electrons' masses of 12 semiconductors were 8% off HSE06's."}}, "run_times": {"this_property": ["r²SCAN single point with band energies, 4 runs (12 atoms, 36 k-points): from 12 s (bands at 1 k-point) to 29 s (bands at 67 k-points) on 4 vCPUs (Intel Xeon), summing to 76 s.", "r²SCAN single point with band energies, 3 runs (12 atoms, 36 k-points): from 13 s (bands at 160 k-points) to 24 s (bands at 320 k-points) on 16 vCPUs (Intel Xeon), summing to 58 s.", "BoltzTraP2, band interpolation and Boltzmann transport (12 atoms, 7 bands, 228 irreducible k-points): 12 s on 4 vCPUs (AMD EPYC).", "Together these used 21 vCPU-minutes."]}}